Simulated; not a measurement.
{"formula": "Ca2AuSn3", "space_group": "Fmmm", "property": "plasma frequency and Fermi velocity", "method": {"name": "r²SCAN", "program": "The DFT code and BoltzTraP2 26.3.1", "known_error": "In our tests on 28 metals, its plasma frequencies missed the measured ones by 13% in the median and were mostly too high, most of all in the magnets Fe and FeSn, at 1.7 and 2.6 times the measured."}, "notes": ["BoltzTraP2 interpolated the bands from 724 irreducible k-points. The sums over the Fermi surface are at 300 K, without spin–orbit coupling. The plasma frequency is Drude's, unscreened. All electrons are taken to have one mean free path λ, which isn't calculated. Correlations that make electrons heavier are left out."], "structure": {"cell": {"a": 8.889, "b": 9.345, "c": 16.175}, "sites": [["Ca", "8f", 0.25, 0.25, 0.25], ["Ca", "8g", 0.2503, 0, 0], ["Au", "8i", 0, 0, 0.3339], ["Sn", "8i", 0, 0, 0.1714], ["Sn", "16m", 0, 0.244, 0.4148]], "relaxed_in": "r²SCAN", "starting_structure": "a guess, made by putting other elements into a known structure and scaling its cell"}, "values": {"plasma_frequency_eV": 2.46, "rms_fermi_velocity_1e5_m_per_s": 4.51, "resistivity_times_mean_free_path_1e-16_ohm_m2": 39.0, "lowest_plasma_frequency_eV": 1.85, "highest_plasma_frequency_eV": 2.79, "resistivity_times_mean_free_path_along_best_axis_1e-16_ohm_m2": 30.8, "resistivity_times_mean_free_path_along_worst_axis_1e-16_ohm_m2": 70.5}, "ground_state": {"method": "r²SCAN", "program": "dft", "energy_above_hull_meV_per_atom": 115, "magnetic_order": "none"}, "notes_on_the_results": {"notes": ["The plasma frequency is 2.79 eV along b, 2.63 along c and 1.85 along a, with a root mean square of 2.46. On their own k-mesh, these sums have 0.32 states per eV and atom at the Fermi level.", "The resistivity times λ is 30.8 × 10⁻¹⁶ Ω m² along b, 32.9 along c and 70.5 along a, with a harmonic mean of 39.0."]}, "run_times": {"this_property": ["r²SCAN single point with band energies, 7 runs (12 atoms, 147 k-points): from 11 s (bands at 50 k-points) to 48 s (bands at 296 k-points) on 16 vCPUs (AMD EPYC), summing to 4.0 min.", "BoltzTraP2, band interpolation and Boltzmann transport, 4 runs (12 atoms, 7 bands): from 4 s (50 irreducible k-points) to 8 s (724 irreducible k-points) on 4 vCPUs (AMD EPYC), summing to 23 s.", "Together these used 65 vCPU-minutes."]}}